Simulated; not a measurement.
{"material": "Fm-3m SrTe(100) on F-43m AlSb(110)", "family": "junctions of semiconductors and insulators", "design": {"substrate": "AlSb", "film": "SrTe", "fit": 1}, "method": "One abrupt interface between two stoichiometric slabs in vacuum, at 0 K, with the film strained to the substrate. Indices are on the axes of each space group's standard setting. Each crystal was relaxed beforehand in r²SCAN+rVV10 in VASP. The learned potential PET-MAD ranked its faces and endings, and with D3 chose the arrangement, and but for magnetic metals and some other magnets set the film's thinning and inner displacements and each slab's far face, which DFT holds as they are. r²SCAN+rVV10 in our DFT code (PAW, 480 eV, dipole correction) relaxed up to 6 Å on each side of the interface, and the same atoms of each slab alone, for up to three pairs of endings. The values are those of the pair with the highest work of separation less the cost of its two cuts, which is the potential's less what the bare slabs gain in DFT. Band edges are those of the unstrained bulk crystals in HSE06, plus any spin–orbit shift from r²SCAN in VASP, lined up by the atoms' potentials in each slab's middle, and followed to the interface along any field there.", "check_against_measurements": {"summary": "The valence offsets were compared with published measurements on 103 pairs, whatever face was measured, and the conduction offsets on 40, many of them derived from measured gaps. They were 0.91 and 0.93 eV off (root mean square). Half of the valence offsets were within 0.38 eV, but 19 missed by over 1 eV, and the worst by 3.9 eV. Sorted afterwards, those with a face that is said to be made neutral by a partly filled plane, or with a warning of a field, did no better than predicting no change, and those with a gap of over 6 eV were about 1.2 eV off. The work and the dipole are unchecked. About a fifth of the library was added after this comparison: most of its magnets, ordered alloys and semimetals, every crystal of over 24 atoms, and those with Pr, Nd or a noble gas.", "properties": {"valence offset": {"bar": "missed, with a mean error in a change of 0.92 eV, against a bar of 0.35 and 1.76 for predicting no change", "least_change_taken_as_resolved": "0.95 eV"}, "conduction offset": {"bar": "missed, with a mean error in a change of 0.70 eV, against a bar of 0.35 and 1.42 for predicting no change", "least_change_taken_as_resolved": "0.95 eV"}}}, "known_limit": "Our DFT code often warns that a k-mesh, which is shifted off Γ, lacks the crystal's symmetry. For 107 bulk crystals with that warning, the HSE06 gaps were within 0.1 eV of VASP's. Its effect on the slabs is untested.", "warnings": ["Nothing tests how far the two crystals would react in time, or whether this interface could be grown. Other faces, endings or oxygen contents can give very different values."], "substrate": {"formula": "AlSb", "space_group": "F-43m", "lattice_lengths_A": [6.165, 6.165, 6.165], "face": "(110)", "cells_in_the_ending": 1, "outer_planes_before_relaxing": "AlSb, AlSb at 2.2 Å", "on_the_relaxed_bare_face": "each element's outermost atom lies at a depth of 0.0 Å for Sb and 0.8 Å for Al", "hse06_gap_eV": 1.55, "r2scan_rvv10_gap_without_spin_orbit_coupling_eV": 1.45, "spin_orbit_coupling_included": true, "bare_ionisation_energy_eV": 5.07, "bare_electron_affinity_eV": 3.51}, "film": {"formula": "SrTe", "space_group": "Fm-3m", "lattice_lengths_A": [6.679, 6.679, 6.679], "face": "(100)", "cells_in_the_ending": 1, "outer_planes_before_relaxing": "SrTe, SrTe at 3.3 Å", "on_the_relaxed_bare_face": "each element's outermost atom lies at a depth of 0.0 Å for Te and 0.1 Å for Sr", "note": "The lattice lengths are the unstrained crystal's, and the bare levels the strained film's.", "hse06_gap_eV": 2.2, "r2scan_rvv10_gap_without_spin_orbit_coupling_eV": 2.1, "spin_orbit_coupling_included": true, "bare_ionisation_energy_eV": 4.62, "bare_electron_affinity_eV": 2.42}, "fit": "6 cells of SrTe(100) on 5 of AlSb(110), with [01-3] along [1-11], in 134.4 Å² and 182 atoms; the film is strained by +3.2% and −2.7% in the plane and +0.2% along its normal", "values": {"valence_offset_eV": -0.59, "conduction_offset_eV": 0.05, "work_of_separation_J_per_m2": 0.3, "shortest_distance_across_A": 2.77, "interface_dipole_eV": -1.04, "alignment": "between types I and II, as the two conduction edges are nearly level"}, "standard_errors": {}, "definitions": {"valence_offset_eV": "The film's valence edge less the substrate's.", "conduction_offset_eV": "The film's conduction edge less the substrate's.", "work_of_separation_J_per_m2": "The energy to part the interface into two relaxed slabs, with the film still strained.", "shortest_distance_across_A": "The shortest distance between an atom of the substrate and one of the film.", "interface_dipole_eV": "How far joining raises the film's levels against the substrate's, from where a common vacuum level puts them."}, "search": ["the learned potential PET-MAD, with D3's dispersion, relaxed 32 placings, and has a work of separation of 0.29 J/m² for this one", "AlSb ends, before relaxing and in one cell of its face, in AlSb, AlSb at 2.2 Å", "SrTe ends, before relaxing and in one cell of its face, in SrTe, SrTe at 3.3 Å"], "other_endings": [], "bonding": "shortest distance across 2.77 Å (Te–Al, the film's atom first); contacts within 1.17 times their covalent radii and 0.7 Å of both atoms' shortest: Te–Al 1.5 per nm² at 2.77–2.86 Å, Sr–Sb 3.7 per nm² at 3.27–3.77 Å", "structure": {"cell_A": [[-8.719, 6.165, 0.0], [-4.359, -12.33, 0.0], [0.0, 0.0, 56.0]], "symbols": "Al Sb Al Sb Al Sb Al Sb Al Sb Al Sb Al Sb Al Sb Al Sb Al Sb Al Sb Al Sb Al Sb Al Sb Al Sb Al Sb Al Sb Al Sb Al Sb Al Sb Al Sb Al Sb Al Sb Al Sb Al Sb Al Sb Al Sb Al Sb Al Sb Al Sb Al Sb Al Sb Al Sb Al Sb Al Sb Al Sb Al Sb Al Sb Al Sb Al Sb Al Sb Al Sb Al Sb Al Sb Al Sb Al Sb Al Sb Al Sb Al Sb Al Sb Al Sb Al Sb Al Sb Al Sb Al Sb Sr Te Sr Te Sr Te Sr Te Sr Te Sr Te Sr Te Sr Te Sr Te Sr Te Sr Te Sr Te Sr Te Sr Te Sr Te Sr Te Sr Te Sr Te Sr Te Sr Te Sr Te Sr Te Sr Te Sr Te Sr Te Sr Te Sr Te Sr Te Sr Te Sr Te Sr Te Sr Te Sr Te Sr Te Sr Te Sr Te", "substrate_atoms": 110, "positions_from_the_learned_potential_A": [[-8.73, -5.68, 7.83], [-6.54, -4.43, 7.02], [-6.54, -3.11, 9.34], [-8.72, -1.56, 9.48], [-8.72, -6.14, 11.64], [-6.54, -4.59, 11.6], [-6.54, -3.08, 13.8], [-8.72, -1.54, 13.8], [-8.72, -6.17, 15.98], [-6.54, -4.62, 15.98], [-6.54, -3.08, 18.16], [-8.72, -1.54, 18.16], [-8.72, -6.17, 20.34], [-6.54, -4.62, 20.34], [-6.54, -3.08, 22.52], [-8.72, -1.54, 22.52], [-8.72, -6.19, 24.68], [-6.54, -4.63, 24.7], [-6.48, -3.08, 26.88], [-8.72, -1.64, 26.69], [-8.68, -5.67, 28.37], [-6.48, -4.49, 29.16], [-8.73, 0.49, 7.83], [-6.54, 1.73, 7.02], [-6.54, 3.06, 9.34], [-8.72, 4.61, 9.48], [-8.72, 0.02, 11.64], [-6.54, 1.57, 11.6], [-6.54, 3.08, 13.8], [-8.72, 4.62, 13.8], [-8.72, 0.0, 15.98], [-6.54, 1.54, 15.98], [-6.54, 3.08, 18.16], [-8.72, 4.62, 18.16], [-8.72, -0.0, 20.34], [-6.54, 1.54, 20.34], [-6.54, 3.08, 22.52], [-8.72, 4.62, 22.52], [-8.71, 0.05, 24.63], [-6.54, 1.6, 24.73], [-6.64, 3.0, 27.03], [-8.69, 4.7, 27.14], [-8.83, 0.37, 28.31], [-6.66, 1.46, 29.23], [-4.37, -5.68, 7.83], [-2.18, -4.43, 7.02], [-2.18, -3.11, 9.34], [-4.36, -1.56, 9.48], [-4.36, -6.14, 11.64], [-2.18, -4.59, 11.6], [-2.18, -3.08, 13.8], [-4.36, -1.54, 13.8], [-4.36, -6.17, 15.98], [-2.18, -4.62, 15.98], [-2.18, -3.08, 18.16], [-4.36, -1.54, 18.16], [-4.36, -6.17, 20.34], [-2.18, -4.62, 20.34], [-2.18, -3.08, 22.52], [-4.36, -1.54, 22.52], [-4.34, -6.14, 24.65], [-2.17, -4.57, 24.71], [-2.17, -3.0, 26.88], [-4.36, -1.49, 26.91], [-4.35, -5.73, 28.29], [-2.21, -4.46, 29.11], [-4.37, 0.49, 7.83], [-6.54, -10.6, 7.02], [-6.54, -9.27, 9.34], [-8.72, -7.72, 9.48], [-4.36, 0.02, 11.64], [-6.54, -10.76, 11.6], [-6.54, -9.25, 13.8], [-8.72, -7.71, 13.8], [-4.36, 0.0, 15.98], [-6.54, -10.79, 15.98], [-6.54, -9.25, 18.16], [-8.72, -7.71, 18.16], [-4.36, -0.0, 20.34], [-6.54, -10.79, 20.34], [-6.54, -9.25, 22.52], [-8.72, -7.71, 22.52], [-4.38, 0.02, 24.7], [-2.17, 1.51, 24.68], [-6.58, -9.3, 26.87], [-8.78, -7.79, 26.85], [-4.32, 0.0, 29.14], [-6.63, -10.6, 29.13], [-4.37, -11.84, 7.83], [-10.9, -4.43, 7.02], [-10.9, -3.11, 9.34], [-4.36, -7.72, 9.48], [-4.36, -12.31, 11.64], [-10.9, -4.59, 11.6], [-10.9, -3.08, 13.8], [-4.36, -7.71, 13.8], [-4.36, -12.33, 15.98], [-10.9, -4.62, 15.98], [-10.9, -3.08, 18.16], [-4.36, -7.71, 18.16], [-8.72, 6.17, 20.34], [-10.9, -4.62, 20.34], [-10.9, -3.08, 22.52], [-4.36, -7.71, 22.52], [-8.73, 6.09, 24.79], [-10.92, -4.69, 24.64], [-10.88, -3.15, 26.78], [-4.36, -7.81, 26.75], [-4.31, -11.9, 29.19], [-10.77, -4.31, 29.14], [-10.3, 0.57, 48.85], [-7.03, -0.46, 48.98], [-7.03, -0.46, 45.64], [-10.31, 0.57, 45.6], [-10.31, 0.57, 42.3], [-7.04, -0.46, 42.3], [-7.04, -0.46, 38.95], [-10.31, 0.57, 38.95], [-10.32, 0.53, 35.66], [-6.98, -0.44, 35.64], [-7.08, -0.37, 32.3], [-10.31, 0.39, 32.48], [-12.48, -5.6, 48.85], [-9.21, -6.62, 48.98], [-9.21, -6.63, 45.64], [-12.49, -5.6, 45.6], [-12.49, -5.6, 42.3], [-9.22, -6.63, 42.3], [-9.22, -6.63, 38.95], [-12.49, -5.6, 38.95], [-12.52, -5.66, 35.58], [-9.23, -6.58, 35.65], [-9.1, -6.56, 32.35], [-12.63, -5.88, 32.05], [-5.94, -7.65, 48.85], [-11.39, -2.51, 48.98], [-11.39, -2.52, 45.64], [-5.95, -7.65, 45.6], [-5.95, -7.65, 42.3], [-11.4, -2.52, 42.3], [-11.4, -2.52, 38.95], [-5.95, -7.65, 38.95], [-5.91, -7.62, 35.58], [-11.43, -2.59, 35.62], [-11.36, -2.65, 32.23], [-5.86, -7.6, 32.29], [-8.12, -3.54, 48.85], [-4.85, -4.57, 48.98], [-4.85, -4.57, 45.64], [-8.13, -3.54, 45.6], [-8.13, -3.54, 42.3], [-4.86, -4.57, 42.3], [-4.86, -4.57, 38.95], [-8.13, -3.54, 38.95], [-8.12, -3.51, 35.65], [-4.83, -4.52, 35.58], [-4.84, -4.53, 32.17], [-8.13, -3.47, 32.46], [-3.76, -1.49, 48.85], [-9.21, 3.65, 48.98], [-9.21, 3.65, 45.64], [-3.77, -1.49, 45.6], [-3.77, -1.49, 42.3], [-9.22, 3.65, 42.3], [-9.22, 3.65, 38.95], [-3.77, -1.49, 38.95], [-3.76, -1.46, 35.62], [-9.28, 3.63, 35.52], [-9.11, 3.31, 31.96], [-3.91, -1.33, 31.57], [-5.94, 2.62, 48.85], [-2.67, 1.6, 48.98], [-2.67, 1.59, 45.64], [-5.95, 2.62, 45.6], [-5.95, 2.62, 42.3], [-2.68, 1.59, 42.3], [-2.68, 1.59, 38.95], [-5.95, 2.62, 38.95], [-5.97, 2.66, 35.69], [-2.65, 1.59, 35.65], [-2.7, 1.72, 32.35], [-5.84, 2.74, 32.54]], "relaxed_positions_A": [[-8.73, -5.68, 7.83], [-6.54, -4.43, 7.02], [-6.54, -3.11, 9.34], [-8.72, -1.56, 9.48], [-8.72, -6.14, 11.64], [-6.54, -4.59, 11.6], [-6.54, -3.08, 13.8], [-8.72, -1.54, 13.8], [-8.72, -6.17, 15.98], [-6.54, -4.62, 15.98], [-6.54, -3.08, 18.16], [-8.72, -1.54, 18.16], [-8.72, -6.17, 20.34], [-6.54, -4.62, 20.34], [-6.54, -3.08, 22.52], [-8.72, -1.54, 22.52], [-8.73, -6.19, 24.68], [-6.54, -4.63, 24.69], [-6.47, -3.08, 26.86], [-8.71, -1.63, 26.71], [-8.68, -5.68, 28.42], [-6.48, -4.46, 29.14], [-8.73, 0.49, 7.83], [-6.54, 1.73, 7.02], [-6.54, 3.06, 9.34], [-8.72, 4.61, 9.48], [-8.72, 0.02, 11.64], [-6.54, 1.57, 11.6], [-6.54, 3.08, 13.8], [-8.72, 4.62, 13.8], [-8.72, 0.0, 15.98], [-6.54, 1.54, 15.98], [-6.54, 3.08, 18.16], [-8.72, 4.62, 18.16], [-8.72, 0.0, 20.34], [-6.54, 1.54, 20.34], [-6.54, 3.08, 22.52], [-8.72, 4.62, 22.52], [-8.7, 0.05, 24.64], [-6.54, 1.59, 24.72], [-6.65, 3.01, 27.01], [-8.71, 4.71, 27.12], [-8.8, 0.37, 28.37], [-6.63, 1.51, 29.24], [-4.37, -5.68, 7.83], [-2.18, -4.43, 7.02], [-2.18, -3.11, 9.34], [-4.36, -1.56, 9.48], [-4.36, -6.14, 11.64], [-2.18, -4.59, 11.6], [-2.18, -3.08, 13.8], [-4.36, -1.54, 13.8], [-4.36, -6.17, 15.98], [-2.18, -4.62, 15.98], [-2.18, -3.08, 18.16], [-4.36, -1.54, 18.16], [-4.36, -6.17, 20.34], [-2.18, -4.62, 20.34], [-2.18, -3.08, 22.52], [-4.36, -1.54, 22.52], [-4.34, -6.15, 24.66], [-2.17, -4.58, 24.7], [-2.18, -3.01, 26.89], [-4.35, -1.48, 26.91], [-4.34, -5.75, 28.35], [-2.2, -4.45, 29.13], [-4.37, 0.49, 7.83], [-6.54, -10.6, 7.02], [-6.54, -9.27, 9.34], [-8.72, -7.72, 9.48], [-4.36, 0.02, 11.64], [-6.54, -10.76, 11.6], [-6.54, -9.25, 13.8], [-8.72, -7.71, 13.8], [-4.36, 0.0, 15.98], [-6.54, -10.79, 15.98], [-6.54, -9.25, 18.16], [-8.72, -7.71, 18.16], [-4.36, 0.0, 20.34], [-6.54, -10.79, 20.34], [-6.54, -9.25, 22.52], [-8.72, -7.71, 22.52], [-4.38, 0.02, 24.71], [-2.17, 1.52, 24.69], [-6.58, -9.29, 26.88], [-8.79, -7.78, 26.86], [-4.32, 0.0, 29.15], [-6.63, -10.61, 29.14], [-4.37, -11.84, 7.83], [-10.9, -4.43, 7.02], [-10.9, -3.11, 9.34], [-4.36, -7.72, 9.48], [-4.36, -12.31, 11.64], [-10.9, -4.59, 11.6], [-10.9, -3.08, 13.8], [-4.36, -7.71, 13.8], [-4.36, -12.33, 15.98], [-10.9, -4.62, 15.98], [-10.9, -3.08, 18.16], [-4.36, -7.71, 18.16], [-8.72, 6.17, 20.34], [-10.9, -4.62, 20.34], [-10.9, -3.08, 22.52], [-4.36, -7.71, 22.52], [-8.73, 6.1, 24.78], [-10.92, -4.68, 24.64], [-10.87, -3.14, 26.79], [-4.35, -7.81, 26.77], [-4.32, -11.9, 29.2], [-10.79, -4.31, 29.17], [-10.29, 0.57, 48.87], [-7.03, -0.46, 49.0], [-7.02, -0.46, 45.66], [-10.3, 0.57, 45.62], [-10.3, 0.57, 42.32], [-7.03, -0.46, 42.32], [-7.03, -0.46, 38.97], [-10.3, 0.57, 38.97], [-10.31, 0.53, 35.68], [-6.98, -0.45, 35.65], [-7.07, -0.38, 32.34], [-10.31, 0.4, 32.47], [-12.47, -5.6, 48.87], [-9.21, -6.62, 49.0], [-9.2, -6.62, 45.66], [-12.48, -5.59, 45.62], [-12.48, -5.6, 42.32], [-9.21, -6.62, 42.32], [-9.21, -6.62, 38.97], [-12.48, -5.6, 38.97], [-12.51, -5.65, 35.62], [-9.22, -6.59, 35.66], [-9.1, -6.58, 32.38], [-12.64, -5.87, 32.02], [-5.94, -7.65, 48.87], [-11.39, -2.51, 49.0], [-11.38, -2.51, 45.66], [-5.94, -7.65, 45.62], [-5.94, -7.65, 42.32], [-11.39, -2.51, 42.32], [-11.39, -2.51, 38.97], [-5.94, -7.65, 38.97], [-5.92, -7.62, 35.6], [-11.43, -2.58, 35.62], [-11.37, -2.63, 32.26], [-5.86, -7.6, 32.27], [-8.12, -3.54, 48.87], [-4.85, -4.57, 49.0], [-4.84, -4.57, 45.66], [-8.12, -3.54, 45.62], [-8.12, -3.54, 42.32], [-4.85, -4.57, 42.32], [-4.85, -4.57, 38.97], [-8.12, -3.54, 38.97], [-8.12, -3.51, 35.67], [-4.83, -4.52, 35.59], [-4.86, -4.52, 32.22], [-8.13, -3.47, 32.45], [-3.76, -1.49, 48.87], [-9.21, 3.65, 49.0], [-9.2, 3.65, 45.66], [-3.76, -1.48, 45.62], [-3.76, -1.49, 42.32], [-9.21, 3.65, 42.32], [-9.21, 3.65, 38.97], [-3.76, -1.49, 38.97], [-3.76, -1.46, 35.67], [-9.28, 3.64, 35.51], [-9.12, 3.33, 32.02], [-3.91, -1.33, 31.54], [-5.94, 2.62, 48.87], [-2.67, 1.6, 49.0], [-2.66, 1.6, 45.66], [-5.94, 2.63, 45.62], [-5.94, 2.62, 42.32], [-2.67, 1.6, 42.32], [-2.67, 1.6, 38.97], [-5.94, 2.62, 38.97], [-5.96, 2.65, 35.71], [-2.64, 1.59, 35.66], [-2.71, 1.72, 32.38], [-5.84, 2.73, 32.54]], "largest_force_eV_per_A": 0.048}, "run_times": ["structure search with the learned potential PET-MAD and D3 (182 atoms): 259 s on 16 vCPUs (Intel Xeon).", "r²SCAN+rVV10 potentials and edges of a bulk crystal in our DFT code, 2 runs (2 atoms): 7 to 8 s each on 16 vCPUs (AMD EPYC).", "HSE06 band edges of a bulk crystal in our DFT code, 2 runs (2 atoms): 7 to 15 s each on 16 vCPUs (AMD EPYC).", "r²SCAN+rVV10 relaxation of a slab in our DFT code, 3 runs (72 to 182 atoms): 61 to 682 s each on 16 vCPUs (Intel Xeon).", "r²SCAN+rVV10 single point of a slab in our DFT code, 3 runs (72 to 182 atoms): 113 to 236 s each on 16 vCPUs (Intel Xeon)."]}